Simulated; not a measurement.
{"material": "F-43m InAs(110) on Fm-3m K₂O(110)", "family": "junctions of semiconductors and insulators", "design": {"substrate": "K2O", "film": "InAs", "fit": 1}, "method": "One abrupt interface between two stoichiometric slabs in vacuum, at 0 K, with the film strained to the substrate. Indices are on the axes of each space group's standard setting. Each crystal was relaxed beforehand in r²SCAN+rVV10 in VASP. The learned potential PET-MAD ranked its faces and endings, and with D3 chose the arrangement, and but for magnetic metals and some other magnets set the film's thinning and inner displacements and each slab's far face, which DFT holds as they are. r²SCAN+rVV10 in our DFT code (PAW, 480 eV, dipole correction) relaxed up to 6 Å on each side of the interface, and the same atoms of each slab alone, for up to three pairs of endings. The values are those of the pair with the highest work of separation less the cost of its two cuts, which is the potential's less what the bare slabs gain in DFT. Band edges are those of the unstrained bulk crystals in HSE06, plus any spin–orbit shift from r²SCAN in VASP, lined up by the atoms' potentials in each slab's middle, and followed to the interface along any field there.", "check_against_measurements": {"summary": "The valence offsets were compared with published measurements on 103 pairs, whatever face was measured, and the conduction offsets on 40, many of them derived from measured gaps. They were 0.91 and 0.93 eV off (root mean square). Half of the valence offsets were within 0.38 eV, but 19 missed by over 1 eV, and the worst by 3.9 eV. Sorted afterwards, those with a face that is said to be made neutral by a partly filled plane, or with a warning of a field, did no better than predicting no change, and those with a gap of over 6 eV were about 1.2 eV off. The work and the dipole are unchecked. About a fifth of the library was added after this comparison: most of its magnets, ordered alloys and semimetals, every crystal of over 24 atoms, and those with Pr, Nd or a noble gas.", "properties": {"valence offset": {"bar": "missed, with a mean error in a change of 0.92 eV, against a bar of 0.35 and 1.76 for predicting no change", "least_change_taken_as_resolved": "0.95 eV"}, "conduction offset": {"bar": "missed, with a mean error in a change of 0.70 eV, against a bar of 0.35 and 1.42 for predicting no change", "least_change_taken_as_resolved": "0.95 eV"}}}, "known_limit": "Our DFT code often warns that a k-mesh, which is shifted off Γ, lacks the crystal's symmetry. For 107 bulk crystals with that warning, the HSE06 gaps were within 0.1 eV of VASP's. Its effect on the slabs is untested.", "warnings": ["Nothing tests how far the two crystals would react in time, or whether this interface could be grown. Other faces, endings or oxygen contents can give very different values."], "caution": "Some of these results are doubtful; see the notes after them.", "substrate": {"formula": "K2O", "space_group": "Fm-3m", "lattice_lengths_A": [6.331, 6.331, 6.331], "face": "(110)", "cells_in_the_ending": 1, "outer_planes_before_relaxing": "K₂O, K₂O at 2.2 Å", "on_the_relaxed_bare_face": "each element's outermost atom lies at a depth of 0.0 Å for K and 0.3 Å for O", "hse06_gap_eV": 3.22, "r2scan_rvv10_gap_without_spin_orbit_coupling_eV": 2.21, "spin_orbit_coupling_included": false, "bare_ionisation_energy_eV": 3.22, "bare_electron_affinity_eV": 0.0}, "film": {"formula": "InAs", "space_group": "F-43m", "lattice_lengths_A": [6.088, 6.088, 6.088], "face": "(110)", "cells_in_the_ending": 1, "outer_planes_before_relaxing": "InAs, InAs at 2.2 Å", "on_the_relaxed_bare_face": "each element's outermost atom lies at a depth of 0.0 Å for As and 0.7 Å for In", "note": "The lattice lengths are the unstrained crystal's, and the bare levels the strained film's.", "hse06_gap_eV": 0.29, "r2scan_rvv10_gap_without_spin_orbit_coupling_eV": 0.12, "spin_orbit_coupling_included": true, "bare_ionisation_energy_eV": 5.23, "bare_electron_affinity_eV": 4.94}, "fit": "1 cell of InAs(110) on 1 of K₂O(110), with [1-10] along [1-10], in 28.3 Å² and 49 atoms; the film is strained by +4.0% and +4.0% in the plane and −2.6% along its normal", "values": {"valence_offset_eV": 1.64, "conduction_offset_eV": -1.29, "work_of_separation_J_per_m2": 1.24, "shortest_distance_across_A": 2.13, "interface_dipole_eV": 3.65, "alignment": "straddling (type I), with the lower conduction edge in InAs and the higher valence edge in InAs"}, "standard_errors": {}, "definitions": {"valence_offset_eV": "The film's valence edge less the substrate's.", "conduction_offset_eV": "The film's conduction edge less the substrate's.", "work_of_separation_J_per_m2": "The energy to part the interface into two relaxed slabs, with the film still strained.", "shortest_distance_across_A": "The shortest distance between an atom of the substrate and one of the film.", "interface_dipole_eV": "How far joining raises the film's levels against the substrate's, from where a common vacuum level puts them."}, "search": ["the learned potential PET-MAD, with D3's dispersion, relaxed 32 placings, and has a work of separation of 1.33 J/m² for this one", "K₂O ends, before relaxing and in one cell of its face, in K₂O, K₂O at 2.2 Å", "InAs ends, before relaxing and in one cell of its face, in InAs, InAs at 2.2 Å"], "other_endings": [], "bonding": "shortest distance across 2.13 Å (In–O, the film's atom first); contacts within 1.17 times their covalent radii and 0.7 Å of both atoms' shortest: In–O 3.5 per nm² at 2.13 Å, As–K 7.1 per nm² at 2.98–3.10 Å, In–K 3.5 per nm² at 3.74 Å", "structure": {"cell_A": [[4.477, 0.0, 0.0], [0.0, 6.331, 0.0], [0.0, 0.0, 56.0]], "symbols": "K K O K K O K K O K K O K K O K K O K K O K K O K K O In As In As In As In As In As In As In As In As In As In As In As", "substrate_atoms": 27, "positions_from_the_learned_potential_A": [[2.24, 1.49, 7.33], [2.24, 4.84, 7.33], [4.47, 6.33, 7.61], [0.0, 4.73, 9.66], [4.47, 1.6, 9.65], [2.23, 3.17, 9.52], [2.24, 1.58, 11.87], [2.24, 4.75, 11.87], [0.0, 0.0, 11.87], [0.0, 4.75, 14.11], [0.0, 1.58, 14.11], [2.24, 3.17, 14.11], [2.24, 1.58, 16.35], [2.24, 4.75, 16.35], [0.0, 0.0, 16.35], [0.0, 4.75, 18.59], [0.0, 1.58, 18.59], [2.24, 3.17, 18.59], [2.24, 1.57, 20.87], [2.24, 4.76, 20.72], [0.0, 6.3, 20.87], [0.0, 4.62, 22.85], [0.01, 1.62, 23.32], [2.24, 3.22, 22.97], [2.24, 1.61, 26.2], [2.24, 5.13, 24.8], [4.48, 0.14, 25.53], [4.45, 5.5, 47.97], [2.21, 4.25, 48.67], [2.22, 2.77, 46.46], [4.46, 1.26, 46.38], [4.46, 5.92, 44.26], [2.22, 4.38, 44.31], [2.22, 2.77, 42.2], [4.46, 1.24, 42.2], [4.46, 5.93, 40.1], [2.22, 4.4, 40.1], [2.22, 2.77, 38.01], [4.46, 1.24, 38.01], [4.46, 5.93, 35.91], [2.22, 4.4, 35.91], [2.22, 2.77, 33.82], [4.46, 1.24, 33.82], [4.46, 5.97, 31.68], [2.22, 4.44, 31.78], [2.23, 2.78, 29.75], [4.47, 1.25, 29.53], [4.47, 5.74, 27.54], [2.23, 4.35, 27.67]], "relaxed_positions_A": [[2.24, 1.49, 7.33], [2.24, 4.84, 7.33], [4.47, 6.33, 7.61], [0.0, 4.73, 9.66], [4.47, 1.6, 9.65], [2.23, 3.17, 9.52], [2.24, 1.58, 11.87], [2.24, 4.75, 11.87], [0.0, 0.0, 11.87], [0.0, 4.75, 14.11], [0.0, 1.58, 14.11], [2.24, 3.17, 14.11], [2.24, 1.58, 16.35], [2.24, 4.75, 16.35], [0.0, 0.0, 16.35], [0.0, 4.75, 18.59], [0.0, 1.58, 18.59], [2.24, 3.17, 18.59], [2.24, 1.59, 20.89], [2.24, 4.78, 20.72], [0.0, 6.33, 20.86], [-0.0, 4.67, 22.87], [0.0, 1.66, 23.36], [2.24, 3.25, 22.95], [2.24, 1.57, 26.24], [2.24, 5.12, 24.81], [4.47, 0.12, 25.54], [4.46, 5.5, 48.0], [2.22, 4.25, 48.71], [2.23, 2.77, 46.5], [4.47, 1.26, 46.41], [4.47, 5.92, 44.3], [2.23, 4.38, 44.35], [2.23, 2.76, 42.23], [4.47, 1.24, 42.23], [4.47, 5.93, 40.14], [2.23, 4.4, 40.14], [2.23, 2.76, 38.04], [4.47, 1.24, 38.04], [4.47, 5.93, 35.95], [2.23, 4.4, 35.95], [2.23, 2.76, 33.85], [4.47, 1.24, 33.85], [4.47, 5.97, 31.7], [2.23, 4.44, 31.81], [2.23, 2.77, 29.78], [4.47, 1.24, 29.54], [4.47, 5.7, 27.53], [2.23, 4.32, 27.68]], "largest_force_eV_per_A": 0.049}, "notes_on_the_results": {"warnings": ["r²SCAN all but closes InAs's gap, so its edges are less sure."]}, "run_times": ["structure search with the learned potential PET-MAD and D3 (49 atoms): 113 s on 16 vCPUs (AMD EPYC).", "r²SCAN+rVV10 potentials and edges of a bulk crystal in our DFT code, 2 runs (2 to 3 atoms): 4 to 8 s each on 16 vCPUs (AMD EPYC).", "HSE06 band edges of a bulk crystal in our DFT code, 2 runs (2 to 3 atoms): 5 to 6 s each on 16 vCPUs (AMD EPYC).", "r²SCAN+rVV10 relaxation of a slab in our DFT code, 3 runs (22 to 49 atoms): 37 to 188 s each on 16 vCPUs (AMD EPYC, Intel Xeon).", "r²SCAN+rVV10 single point of a slab in our DFT code, 3 runs (22 to 49 atoms): 33 to 155 s each on 16 vCPUs (Intel Xeon)."]}